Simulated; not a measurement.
{"material": "Fm-3m AgBr(100) on P-4m2 InGaAs₂(001) [zincblende (100)]", "family": "junctions of semiconductors and insulators", "design": {"substrate": "InGaAs2", "film": "AgBr", "fit": 1}, "method": "One abrupt interface between two stoichiometric slabs in vacuum, at 0 K, with the film strained to the substrate. Indices are on the axes of each space group's standard setting. Each crystal was relaxed beforehand in r²SCAN+rVV10 in VASP. The learned potential PET-MAD ranked its faces and endings, and with D3 chose the arrangement, and but for magnetic metals and some other magnets set the film's thinning and inner displacements and each slab's far face, which DFT holds as they are. r²SCAN+rVV10 in our DFT code (PAW, 480 eV, dipole correction) relaxed up to 6 Å on each side of the interface, and the same atoms of each slab alone, for up to three pairs of endings. The values are those of the pair with the highest work of separation less the cost of its two cuts, which is the potential's less what the bare slabs gain in DFT. Band edges are those of the unstrained bulk crystals in HSE06, plus any spin–orbit shift from r²SCAN in VASP, lined up by the atoms' potentials in each slab's middle, and followed to the interface along any field there.", "check_against_measurements": {"summary": "The valence offsets were compared with published measurements on 103 pairs, whatever face was measured, and the conduction offsets on 40, many of them derived from measured gaps. They were 0.91 and 0.93 eV off (root mean square). Half of the valence offsets were within 0.38 eV, but 19 missed by over 1 eV, and the worst by 3.9 eV. Sorted afterwards, those with a face that is said to be made neutral by a partly filled plane, or with a warning of a field, did no better than predicting no change, and those with a gap of over 6 eV were about 1.2 eV off. The work and the dipole are unchecked. About a fifth of the library was added after this comparison: most of its magnets, ordered alloys and semimetals, every crystal of over 24 atoms, and those with Pr, Nd or a noble gas.", "properties": {"valence offset": {"bar": "missed, with a mean error in a change of 0.92 eV, against a bar of 0.35 and 1.76 for predicting no change", "least_change_taken_as_resolved": "0.95 eV"}, "conduction offset": {"bar": "missed, with a mean error in a change of 0.70 eV, against a bar of 0.35 and 1.42 for predicting no change", "least_change_taken_as_resolved": "0.95 eV"}}}, "warnings": ["Under this face, InGaAs₂'s ordered cell has planes with unlike shares of In and Ga, where a random alloy's are alike. So its bare levels and the values belong to this ordering and ending, and needn't be the alloy's.", "InGaAs₂ is a small ordered cell, which stands for a crystal whose mixed atoms are usually disordered. Its gap and band edges may differ from a random one's by a few tenths of an eV.", "Nothing tests how far the two crystals would react in time, or whether this interface could be grown. Other faces, endings or oxygen contents can give very different values."], "caution": "Some of these results are doubtful; see the notes after them.", "substrate": {"formula": "InGaAs2", "space_group": "P-4m2", "lattice_lengths_A": [4.129, 4.129, 5.929], "face": "(001)", "cells_in_the_ending": 2, "outer_planes_before_relaxing": "In, As₂ at 1.6 Å, Ga₂ at 3.0 Å", "on_the_relaxed_bare_face": "each element's outermost atom lies at a depth of 0.0 Å for In, 0.3 Å for As and 1.8 Å for Ga", "hse06_gap_eV": 0.56, "r2scan_rvv10_gap_without_spin_orbit_coupling_eV": 0.33, "spin_orbit_coupling_included": true, "bare_ionisation_energy_eV": 4.52, "bare_electron_affinity_eV": 3.96}, "film": {"formula": "AgBr", "space_group": "Fm-3m", "lattice_lengths_A": [5.74, 5.74, 5.74], "face": "(100)", "cells_in_the_ending": 1, "outer_planes_before_relaxing": "AgBr, AgBr at 2.9 Å", "on_the_relaxed_bare_face": "each element's outermost atom lies at a depth of 0.0 Å for Br and 0.3 Å for Ag", "note": "The lattice lengths are the unstrained crystal's, and the bare levels the strained film's.", "hse06_gap_eV": 1.94, "r2scan_rvv10_gap_without_spin_orbit_coupling_eV": 1.24, "spin_orbit_coupling_included": true, "bare_ionisation_energy_eV": 6.01, "bare_electron_affinity_eV": 4.06}, "fit": "2 cells of AgBr(100) on 2 of InGaAs₂(001), with [010] along [110], in 34.1 Å² and 64 atoms; the film is strained by +1.7% and +1.7% in the plane and −1.4% along its normal", "values": {"valence_offset_eV": -1.41, "conduction_offset_eV": -0.03, "work_of_separation_J_per_m2": 0.94, "shortest_distance_across_A": 2.65, "interface_dipole_eV": 0.07, "alignment": "between types I and II, as the two conduction edges are nearly level"}, "standard_errors": {}, "definitions": {"valence_offset_eV": "The film's valence edge less the substrate's.", "conduction_offset_eV": "The film's conduction edge less the substrate's.", "work_of_separation_J_per_m2": "The energy to part the interface into two relaxed slabs, with the film still strained.", "shortest_distance_across_A": "The shortest distance between an atom of the substrate and one of the film.", "interface_dipole_eV": "How far joining raises the film's levels against the substrate's, from where a common vacuum level puts them."}, "search": ["the learned potential PET-MAD, with D3's dispersion, relaxed 32 placings of 2 pairs of endings, and has a work of separation of 0.95 J/m² for this one", "InGaAs₂(001) is made neutral by a partly filled outer plane, and ends, before relaxing and in 2 cells of its face, in In, As₂ at 1.6 Å, Ga₂ at 3.0 Å", "AgBr ends, before relaxing and in one cell of its face, in AgBr, AgBr at 2.9 Å", "InGaAs₂'s indices are on its ordered cell's axes, and its (001) is the (100) face of its parent zincblende"], "other_endings": ["in the same DFT with InGaAs₂ ending in Ga, As₂ at 1.4 Å, In₂ at 3.0 Å, which ranks 0.07 J/m² behind: valence offset −1.59 eV, conduction offset −0.21 eV, dipole −0.47 eV and work of separation 0.82 J/m², with a bare ionisation energy of 4.89 eV for InGaAs₂ and Ag–As nearest across (its joined cell's furthest atom, of Ga, moved 0.77 Å; less sure, for a rearranged bare slab)"], "bonding": "shortest distance across 2.65 Å (Ag–As, the film's atom first); contacts within 1.17 times their covalent radii and 0.7 Å of both atoms' shortest: Ag–As 5.9 per nm² at 2.65 Å, Br–In 5.9 per nm² at 2.90 Å, Ag–In 5.9 per nm² at 3.18–3.19 Å", "structure": {"cell_A": [[4.129, 4.129, 0.0], [-4.129, 4.129, 0.0], [0.0, 0.0, 57.6]], "symbols": "In As As Ga Ga As As In In As As Ga Ga As As In In As As Ga Ga As As In In As As Ga Ga As As In Ag Br Ag Br Ag Br Ag Br Ag Br Ag Br Ag Br Ag Br Ag Br Ag Br Ag Br Ag Br Ag Br Ag Br Ag Br Ag Br", "substrate_atoms": 32, "positions_from_the_learned_potential_A": [[-0.0, 0.0, 7.0], [0.0, 5.79, 7.25], [0.0, 2.47, 7.25], [-2.07, 6.19, 8.7], [2.06, 6.19, 8.7], [2.08, 4.13, 10.1], [-2.08, 4.13, 10.1], [0.0, 0.0, 11.7], [0.0, 4.13, 11.7], [0.0, 6.19, 13.3], [0.0, 2.06, 13.3], [2.06, 2.06, 14.66], [-2.06, 2.06, 14.66], [2.06, 4.13, 16.02], [-2.06, 4.13, 16.02], [0.0, 0.0, 17.63], [0.0, 4.13, 17.63], [0.0, 6.19, 19.23], [0.0, 2.06, 19.23], [2.06, 2.06, 20.59], [-2.06, 2.06, 20.59], [2.06, 4.13, 21.95], [-2.06, 4.13, 21.95], [0.0, 0.0, 23.55], [0.0, 4.13, 23.55], [-0.01, 6.17, 25.15], [-0.01, 2.09, 25.15], [2.06, 2.07, 26.53], [2.06, 6.2, 26.53], [2.44, 4.13, 27.93], [-2.47, 4.13, 27.92], [-0.01, 4.13, 28.59], [-0.08, 6.17, 50.35], [1.97, 4.1, 50.6], [1.99, 4.1, 47.77], [-0.08, 6.17, 47.59], [-0.09, 6.16, 44.82], [1.98, 4.09, 44.82], [1.98, 4.09, 41.99], [-0.09, 6.16, 41.99], [-0.09, 6.16, 39.16], [1.98, 4.09, 39.16], [1.98, 4.09, 36.33], [-0.09, 6.16, 36.33], [-0.02, 5.96, 33.58], [2.18, 4.13, 33.43], [2.48, 4.14, 30.56], [-0.02, 5.99, 30.81], [-0.08, 2.04, 50.35], [-2.15, 4.1, 50.6], [-2.14, 4.1, 47.77], [-0.08, 2.04, 47.59], [-0.09, 2.03, 44.82], [-2.15, 4.09, 44.82], [-2.15, 4.09, 41.99], [-0.09, 2.03, 41.99], [-0.09, 2.03, 39.16], [-2.15, 4.09, 39.16], [-2.15, 4.09, 36.33], [-0.09, 2.03, 36.33], [-0.04, 2.32, 33.59], [-2.26, 4.14, 33.43], [-2.52, 4.14, 30.55], [-0.02, 2.29, 30.82]], "relaxed_positions_A": [[-0.0, 0.0, 7.0], [0.0, 5.79, 7.25], [0.0, 2.47, 7.25], [-2.07, 6.19, 8.7], [2.06, 6.19, 8.7], [2.08, 4.13, 10.1], [-2.08, 4.13, 10.1], [0.0, 0.0, 11.7], [0.0, 4.13, 11.7], [0.0, 6.19, 13.3], [0.0, 2.06, 13.3], [2.06, 2.06, 14.66], [-2.06, 2.06, 14.66], [2.06, 4.13, 16.02], [-2.06, 4.13, 16.02], [0.0, 0.0, 17.63], [0.0, 4.13, 17.63], [0.0, 6.19, 19.23], [0.0, 2.06, 19.23], [2.06, 2.06, 20.59], [-2.06, 2.06, 20.59], [2.06, 4.13, 21.95], [-2.06, 4.13, 21.95], [0.0, 0.0, 23.55], [0.0, 4.13, 23.55], [-0.01, 6.18, 25.15], [-0.01, 2.08, 25.15], [2.06, 2.07, 26.52], [2.06, 6.2, 26.52], [2.43, 4.13, 27.91], [-2.44, 4.13, 27.91], [-0.01, 4.13, 28.6], [-0.05, 6.19, 50.36], [2.01, 4.13, 50.62], [2.02, 4.12, 47.79], [-0.05, 6.19, 47.61], [-0.06, 6.18, 44.83], [2.01, 4.11, 44.83], [2.01, 4.11, 42.0], [-0.06, 6.18, 42.0], [-0.06, 6.18, 39.17], [2.01, 4.11, 39.17], [2.01, 4.11, 36.34], [-0.06, 6.18, 36.34], [-0.03, 6.03, 33.58], [2.16, 4.13, 33.49], [2.49, 4.14, 30.56], [-0.02, 5.98, 30.84], [-0.05, 2.06, 50.36], [-2.12, 4.13, 50.62], [-2.11, 4.12, 47.79], [-0.05, 2.06, 47.61], [-0.06, 2.05, 44.83], [-2.12, 4.11, 44.83], [-2.12, 4.11, 42.0], [-0.06, 2.05, 42.0], [-0.06, 2.05, 39.17], [-2.12, 4.11, 39.17], [-2.12, 4.11, 36.34], [-0.06, 2.05, 36.34], [-0.03, 2.25, 33.58], [-2.22, 4.13, 33.49], [-2.53, 4.14, 30.56], [-0.02, 2.29, 30.84]], "largest_force_eV_per_A": 0.04}, "notes_on_the_results": {"known_limit": "Our DFT code often warns that a k-mesh, which is shifted off Γ, lacks the crystal's symmetry. For 107 bulk crystals with that warning, the HSE06 gaps were within 0.1 eV of VASP's. Its effect on the slabs is untested. ", "warnings": ["InGaAs₂'s bare levels, and so the dipole, are those of its partly filled plane, and may be far from a real surface's. So may the line-up, where the crystals hardly bond."]}, "run_times": ["structure search with the learned potential PET-MAD and D3 (64 atoms): 185 s on 16 vCPUs (AMD EPYC).", "r²SCAN+rVV10 potentials and edges of a bulk crystal in our DFT code, 2 runs (2 to 4 atoms): 5 to 6 s each on 16 vCPUs (AMD EPYC).", "HSE06 band edges of a bulk crystal in our DFT code, 2 runs (2 to 4 atoms): 5 to 7 s each on 16 vCPUs (AMD EPYC).", "r²SCAN+rVV10 relaxation of a slab in our DFT code, 5 runs (32 to 64 atoms): 37 to 258 s each on 16 vCPUs (AMD EPYC, Intel Xeon).", "r²SCAN+rVV10 single point of a slab in our DFT code, 5 runs (32 to 64 atoms): 33 to 106 s each on 16 vCPUs (AMD EPYC, Intel Xeon)."]}